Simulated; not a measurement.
{"formula": "Sc4RhZn3", "space_group": "P4/mmm", "property": "Bader charges", "method": {"name": "r²SCAN, with Bader's analysis of the density", "program": "our DFT code", "known_error": "In our tests on over 100 crystals, our DFT code's and VASP's mean charges of an element differed by 0.01 e in the median, and by about 0.3 e at most, in perchlorates, where our DFT code's match a calculation with all the electrons."}, "notes": ["Sites are numbered by element in the order of the structure's list, and are given only where an element's atoms differ by 0.05 e or more.", "A Bader charge is not an oxidation state: in a salt it's usually smaller, and in an alloy it also counts how the atoms share the space.", "Our own script averages the atoms' charges, and gives any maximum of the density on a bond between two like atoms of a non-metal or metalloid to those atoms.", "Electrons between the atoms, as in an electride, count as an atom's unless the density has a maximum there."], "structure": {"cell": {"a": 3.288, "c": 13.296}, "sites": [["Sc", "2g", 0, 0, 0.1178], ["Sc", "2g", 0, 0, 0.3723], ["Rh", "1c", 0.5, 0.5, 0], ["Zn", "1d", 0.5, 0.5, 0.5], ["Zn", "2h", 0.5, 0.5, 0.2464]], "relaxed_in": "r²SCAN", "starting_structure": "a guess, made by putting other elements into a known structure and scaling its cell"}, "values": {"mean_charges_e": {"Sc": 1.49, "Rh": -1.83, "Zn": -1.37}, "charges_of_unlike_sites_e": {"Sc1": 1.53, "Sc2": 1.45, "Zn1": -1.44, "Zn2": -1.34}, "mean_basin_volumes_Å3": {"Sc": 11.7, "Rh": 25.4, "Zn": 23.9}}, "ground_state": {"method": "r²SCAN", "program": "our DFT code", "energy_above_hull_meV_per_atom": 8, "magnetic_order": "none"}, "run_times": {"this_property": ["Our DFT code, r²SCAN single point with Bader charges (8 atoms, 676 k-points): 41 s on 4 vCPUs (Intel Xeon)."]}}